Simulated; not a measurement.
{"material": "Fm-3m Au(110) on P6₃/mmc SrCuAs(10-10)", "family": "metals on semiconductors and insulators", "design": {"substrate": "SrCuAs", "film": "Au", "fit": 1}, "method": "One abrupt interface between two stoichiometric slabs in vacuum, at 0 K, with the film strained to the substrate. Indices are on the axes of each space group's standard setting. Each crystal was relaxed beforehand in r²SCAN+rVV10 in VASP. The learned potential PET-MAD ranked its faces and endings, and with D3 chose the arrangement, and but for magnetic metals and some other magnets set the film's thinning and inner displacements and each slab's far face, which DFT holds as they are. r²SCAN+rVV10 in our DFT code (PAW, 480 eV, dipole correction) relaxed up to 6 Å on each side of the interface, and the same atoms of each slab alone, for up to three pairs of endings. The values are those of the pair with the highest work of separation less the cost of its two cuts, which is the potential's less what the bare slabs gain in DFT. Band edges are those of the unstrained bulk crystals in HSE06, plus any spin–orbit shift from r²SCAN in VASP, lined up by the atoms' potentials in each slab's middle, and followed to the interface along any field there.", "check_against_measurements": {"summary": "The barriers were compared with published measurements on 249 pairs, whatever face was measured and with a pair's two barriers related by its measured gap, and were 0.45 eV off for electrons and 0.53 for holes (root mean square), with the largest misses on wide gaps. Their differences between two substrates under one metal beat predicting none, though for electrons only narrowly without the gaps of over 5 eV, but those between two metals on one substrate didn't: they were 0.44 eV off against 0.38, though 70% of those measured at 0.2 eV or more had the right sign. The works were compared with those of 62 pairs, mostly from liquid drops on ceramics or glass and then raised by 28% (the median by which the solid metals' calculated surface energies exceed their liquids' measured surface tensions), and were 0.76 J/m² too high on average, most of all on nitrides, SiC and diamond, and their differences were worse than predicting none (1.04 against 0.54 J/m²). The dipole is unchecked. Where two metals' barriers were calculated to differ by 0.65 eV or more, the measured difference was typically a third of that, so a ranking of metals is the calculation's, and may not hold in real contacts. The 25 electron barriers that were calculated at 0.6 eV or less, with 1.5 eV or more for holes, were 0.5 eV too low on average. About a fifth of the library was added after this comparison: most of its magnets, ordered alloys and semimetals, every crystal of over 24 atoms, and those with Pr, Nd or a noble gas. Eleven electron barriers with those metals, seven of them Cr's, were then 0.77 eV off, or 0.43 without Cr on BN, which was 2.2 eV too low. Three more were stopped unfinished.", "properties": {"electron barrier": {"bar": "missed, with an error in a change of substrate of 0.63 eV, against a bar of 0.40 and 1.31 for predicting no change", "least_change_taken_as_resolved": "0.65 eV"}, "hole barrier": {"bar": "missed, with an error in a change of substrate of 0.80 eV, against a bar of 0.40 and 1.71 for predicting no change", "least_change_taken_as_resolved": "0.8 eV"}}, "failed": {"a barrier's change between two metals on one substrate": "an error of 0.44 eV, against a bar of 0.40 and 0.38 for predicting no change", "work of separation": "an error in a change of 1.04 J/m², against a bar of 0.45 and 0.54 for predicting no change"}}, "known_limit": "Against measurements of liquid metals on crystals with a gap, this method's works of separation did worse than predicting no change. They are those of ideal, clean faces, and can be many times the measured ones, above all on diamond, SiC and nitrides.", "warnings": ["Nothing tests how far the two crystals would react in time, or whether this interface could be grown. Other faces, endings or oxygen contents can give very different values."], "caution": "Some of these results are doubtful; see the notes after them.", "substrate": {"formula": "SrCuAs", "space_group": "P6_3/mmc", "lattice_lengths_A": [4.242, 4.242, 8.512], "face": "(10-10)", "cells_in_the_ending": 1, "outer_planes_before_relaxing": "Cu, As at 1.2 Å, Sr₂ at 2.4 Å", "on_the_relaxed_bare_face": "each element's outermost atom lies at a depth of 0.0 Å for Cu, 0.8 Å for As and 2.1 Å for Sr", "hse06_gap_eV": 0.52, "r2scan_rvv10_gap_without_spin_orbit_coupling_eV": 0.11, "spin_orbit_coupling_included": true, "bare_ionisation_energy_eV": 3.52, "bare_electron_affinity_eV": 3.0}, "film": {"formula": "Au", "space_group": "Fm-3m", "lattice_lengths_A": [4.112, 4.112, 4.112], "face": "(110)", "cells_in_the_ending": 1, "outer_planes_before_relaxing": "Au, Au at 1.5 Å, Au at 2.9 Å", "note": "The lattice lengths are the unstrained crystal's, and the bare levels the strained film's.", "bare_work_function_eV": 5.09}, "fit": "3 cells of Au(110) on 1 of SrCuAs(10-10), with [001] along [1-210], in 36.1 Å² and 60 atoms; the film is strained by +3.2% and −2.4% in the plane and −0.8% along its normal", "values": {"electron_barrier_eV": 0.7, "hole_barrier_eV": -0.18, "work_of_separation_J_per_m2": 1.86, "shortest_distance_across_A": 2.49, "interface_dipole_eV": 1.39}, "standard_errors": {"electron_barrier_eV": 0.2, "hole_barrier_eV": 0.2, "interface_dipole_eV": 0.2}, "definitions": {"electron_barrier_eV": "The substrate's conduction edge less the Fermi level.", "hole_barrier_eV": "The Fermi level less the substrate's valence edge.", "work_of_separation_J_per_m2": "The energy to part the interface into two relaxed slabs, with the film still strained.", "shortest_distance_across_A": "The shortest distance between an atom of the substrate and one of the film.", "interface_dipole_eV": "How far joining raises the film's levels against the substrate's, from where a common vacuum level puts them.", "standard_errors": "Rough allowances for tied endings, a field in a slab, charge in r²SCAN's bands or a semimetal's gap on the k-mesh. They aren't statistical, and leave out the method's own error."}, "search": ["the learned potential PET-MAD, with D3's dispersion, relaxed 32 placings, and has a work of separation of 1.90 J/m² for this one", "SrCuAs ends, before relaxing and in one cell of its face, in Cu, As at 1.2 Å, Sr₂ at 2.4 Å"], "other_endings": [], "bonding": "shortest distance across 2.49 Å (Au–Cu, the film's atom first); contacts within 1.17 times their covalent radii and 0.7 Å of both atoms' shortest: Au–Cu 13.8 per nm² at 2.49–2.76 Å, Au–As 5.5 per nm² at 2.60 Å, Au–Sr 11.1 per nm² at 3.75–3.76 Å", "structure": {"cell_A": [[4.242, 0.0, 0.0], [0.0, 8.512, 0.0], [0.0, 0.0, 48.0]], "symbols": "Cu As Sr Sr Cu As Cu As Sr Sr Cu As Cu As Sr Sr Cu As Cu As Sr Sr Cu As Cu As Sr Sr Cu As Cu As Sr Sr As Cu Au Au Au Au Au Au Au Au Au Au Au Au Au Au Au Au Au Au Au Au Au Au Au Au", "substrate_atoms": 36, "positions_from_the_learned_potential_A": [[2.12, 6.38, 7.31], [4.24, 6.38, 8.14], [2.12, 0.02, 9.42], [2.12, 4.23, 9.41], [4.24, 6.38, 10.58], [0.0, 2.13, 10.54], [2.12, 2.13, 11.81], [2.12, 6.38, 11.8], [0.0, 0.0, 13.03], [0.0, 4.26, 13.03], [2.12, 6.38, 14.25], [2.12, 2.13, 14.25], [0.0, 2.13, 15.47], [0.0, 6.38, 15.47], [2.12, 0.0, 16.7], [2.12, 4.26, 16.7], [4.24, 6.38, 17.92], [4.24, 2.13, 17.92], [2.12, 2.13, 19.15], [2.12, 6.38, 19.15], [0.0, 0.0, 20.37], [0.0, 4.26, 20.37], [2.12, 6.38, 21.6], [2.12, 2.13, 21.6], [0.0, 2.13, 22.82], [0.0, 6.38, 22.82], [2.12, 8.49, 24.05], [2.12, 4.28, 24.06], [0.0, 6.39, 25.3], [0.0, 2.13, 25.23], [2.12, 2.13, 26.29], [2.12, 6.39, 26.49], [0.0, 8.29, 27.96], [0.0, 4.47, 27.95], [2.12, 2.13, 28.59], [0.01, 2.12, 29.83], [0.0, 4.96, 40.69], [2.12, 3.54, 39.47], [4.24, 4.96, 37.87], [2.12, 3.54, 36.48], [0.0, 4.98, 34.97], [2.12, 3.58, 33.57], [0.01, 4.99, 31.96], [2.13, 3.65, 30.68], [0.0, 7.79, 40.69], [2.12, 6.38, 39.47], [4.24, 7.8, 37.87], [2.12, 6.38, 36.48], [0.0, 7.78, 34.97], [2.13, 6.38, 33.45], [0.01, 7.77, 31.95], [2.13, 6.38, 30.43], [0.0, 2.12, 40.69], [2.12, 0.7, 39.47], [4.24, 2.12, 37.87], [2.12, 0.7, 36.48], [4.24, 2.12, 35.09], [2.12, 0.67, 33.57], [0.0, 2.12, 32.33], [2.13, 0.6, 30.68]], "relaxed_positions_A": [[2.12, 6.38, 7.31], [4.24, 6.38, 8.14], [2.12, 0.02, 9.42], [2.12, 4.23, 9.41], [4.24, 6.38, 10.58], [0.0, 2.13, 10.54], [2.12, 2.13, 11.81], [2.12, 6.38, 11.8], [0.0, 0.0, 13.03], [0.0, 4.26, 13.03], [2.12, 6.38, 14.25], [2.12, 2.13, 14.25], [0.0, 2.13, 15.47], [0.0, 6.38, 15.47], [2.12, 0.0, 16.7], [2.12, 4.26, 16.7], [4.24, 6.38, 17.92], [4.24, 2.13, 17.92], [2.12, 2.13, 19.15], [2.12, 6.38, 19.15], [0.0, 0.0, 20.37], [0.0, 4.26, 20.37], [2.12, 6.38, 21.6], [2.12, 2.13, 21.6], [0.0, 2.13, 22.82], [0.0, 6.38, 22.82], [2.12, 8.49, 24.06], [2.12, 4.28, 24.06], [0.0, 6.38, 25.3], [0.0, 2.13, 25.24], [2.12, 2.13, 26.27], [2.12, 6.38, 26.49], [0.0, 8.28, 27.97], [0.0, 4.48, 27.97], [2.12, 2.13, 28.58], [0.0, 2.13, 29.78], [0.0, 4.96, 40.6], [2.12, 3.54, 39.38], [4.24, 4.96, 37.78], [2.12, 3.54, 36.39], [0.0, 4.98, 34.9], [2.12, 3.58, 33.53], [0.0, 5.0, 31.9], [2.12, 3.64, 30.69], [0.0, 7.8, 40.6], [2.12, 6.38, 39.38], [4.24, 7.8, 37.78], [2.12, 6.38, 36.39], [0.0, 7.78, 34.9], [2.12, 6.38, 33.43], [0.0, 7.76, 31.9], [2.13, 6.38, 30.42], [0.0, 2.12, 40.6], [2.12, 0.7, 39.38], [4.24, 2.12, 37.78], [2.12, 0.7, 36.39], [4.24, 2.12, 35.02], [2.12, 0.67, 33.53], [0.0, 2.12, 32.27], [2.12, 0.61, 30.69]], "largest_force_eV_per_A": 0.015}, "notes_on_the_results": {"warnings": ["The Fermi level has reached r²SCAN's own valence band, whose carriers hold it back, so the barriers are less sure. The edges are read just behind the relaxed atoms.", "A negative barrier's size isn't reliable, since the edges were corrected after the charge had settled, and the k-mesh misses the band's extremum. It means that there is little or no barrier, and that the other is about the gap."]}, "run_times": ["structure search with the learned potential PET-MAD and D3 (60 atoms): 96 s on 16 vCPUs (AMD EPYC).", "r²SCAN+rVV10 potentials and edges of a bulk crystal in our DFT code (6 atoms): 8 s on 16 vCPUs (AMD EPYC).", "HSE06 band edges of a bulk crystal in our DFT code (6 atoms): 10 s on 16 vCPUs (AMD EPYC).", "r²SCAN+rVV10 relaxation of a slab in our DFT code, 3 runs (24 to 60 atoms): 27 to 190 s each on 16 vCPUs (AMD EPYC, Intel Xeon).", "r²SCAN+rVV10 single point of a slab in our DFT code, 3 runs (24 to 60 atoms): 53 to 256 s each on 16 vCPUs (Intel Xeon)."]}